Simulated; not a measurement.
{"material": "Pmc2₁ AlGaN₂(100) [wurtzite (11-20)] on I4/mmm Ba₄Sb₂O(001)", "family": "junctions of semiconductors and insulators", "design": {"substrate": "Ba4Sb2O", "film": "AlGaN2", "fit": 1}, "method": "One abrupt interface between two stoichiometric slabs in vacuum, at 0 K, with the film strained to the substrate. Indices are on the axes of each space group's standard setting. Each crystal was relaxed beforehand in r²SCAN+rVV10 in VASP. The learned potential PET-MAD ranked its faces and endings, and with D3 chose the arrangement, and but for magnetic metals and some other magnets set the film's thinning and inner displacements and each slab's far face, which DFT holds as they are. r²SCAN+rVV10 in our DFT code (PAW, 480 eV, dipole correction) relaxed up to 6 Å on each side of the interface, and the same atoms of each slab alone, for up to three pairs of endings. The values are those of the pair with the highest work of separation less the cost of its two cuts, which is the potential's less what the bare slabs gain in DFT. Band edges are those of the unstrained bulk crystals in HSE06, plus any spin–orbit shift from r²SCAN in VASP, lined up by the atoms' potentials in each slab's middle, and followed to the interface along any field there.", "check_against_measurements": {"summary": "The valence offsets were compared with published measurements on 103 pairs, whatever face was measured, and the conduction offsets on 40, many of them derived from measured gaps. They were 0.91 and 0.93 eV off (root mean square). Half of the valence offsets were within 0.38 eV, but 19 missed by over 1 eV, and the worst by 3.9 eV. Sorted afterwards, those with a face that is said to be made neutral by a partly filled plane, or with a warning of a field, did no better than predicting no change, and those with a gap of over 6 eV were about 1.2 eV off. The work and the dipole are unchecked. About a fifth of the library was added after this comparison: most of its magnets, ordered alloys and semimetals, every crystal of over 24 atoms, and those with Pr, Nd or a noble gas.", "properties": {"valence offset": {"bar": "missed, with a mean error in a change of 0.92 eV, against a bar of 0.35 and 1.76 for predicting no change", "least_change_taken_as_resolved": "0.95 eV"}, "conduction offset": {"bar": "missed, with a mean error in a change of 0.70 eV, against a bar of 0.35 and 1.42 for predicting no change", "least_change_taken_as_resolved": "0.95 eV"}}}, "known_limit": "Our DFT code often warns that a k-mesh, which is shifted off Γ, lacks the crystal's symmetry. For 107 bulk crystals with that warning, the HSE06 gaps were within 0.1 eV of VASP's. Its effect on the slabs is untested.", "warnings": ["Under this face, AlGaN₂'s ordered cell has planes with unlike shares of Ga and Al, where a random alloy's are alike. So its bare levels and the values belong to this ordering and ending, and needn't be the alloy's.", "AlGaN₂ is a small ordered cell, which stands for a crystal whose mixed atoms are usually disordered. Its gap and band edges may differ from a random one's by a few tenths of an eV.", "Nothing tests how far the two crystals would react in time, or whether this interface could be grown. Other faces, endings or oxygen contents can give very different values."], "substrate": {"formula": "Ba4Sb2O", "space_group": "I4/mmm", "lattice_lengths_A": [5.251, 5.251, 18.231], "face": "(001)", "cells_in_the_ending": 1, "outer_planes_before_relaxing": "Ba, Sb at 0.6 Å", "on_the_relaxed_bare_face": "each element's outermost atom lies at a depth of 0.0 Å for Ba, 0.5 Å for Sb and 2.6 Å for O", "hse06_gap_eV": 0.96, "r2scan_rvv10_gap_without_spin_orbit_coupling_eV": 0.91, "spin_orbit_coupling_included": true, "bare_ionisation_energy_eV": 3.44, "bare_electron_affinity_eV": 2.48}, "film": {"formula": "AlGaN2", "space_group": "Pmc2_1", "lattice_lengths_A": [3.141, 5.435, 5.088], "face": "(100)", "cells_in_the_ending": 1, "outer_planes_before_relaxing": "Ga₂N₂, Al₂N₂ at 1.6 Å", "on_the_relaxed_bare_face": "each element's outermost atom lies at a depth of 0.0 Å for N, 0.2 Å for Ga and 1.5 Å for Al", "note": "The lattice lengths are the unstrained crystal's, and the bare levels the strained film's.", "hse06_gap_eV": 4.39, "r2scan_rvv10_gap_without_spin_orbit_coupling_eV": 3.55, "spin_orbit_coupling_included": true, "bare_ionisation_energy_eV": 6.97, "bare_electron_affinity_eV": 2.58}, "fit": "1 cell of AlGaN₂(100) on 1 of Ba₄Sb₂O(001), with [010] along [010], in 27.6 Å² and 69 atoms; the film is strained by +3.2% and −3.4% in the plane and +0.5% along its normal", "values": {"valence_offset_eV": -2.67, "conduction_offset_eV": 0.77, "work_of_separation_J_per_m2": 0.91, "shortest_distance_across_A": 2.75, "interface_dipole_eV": 0.86, "alignment": "straddling (type I), with the lower conduction edge in Ba₄Sb₂O and the higher valence edge in Ba₄Sb₂O"}, "standard_errors": {}, "definitions": {"valence_offset_eV": "The film's valence edge less the substrate's.", "conduction_offset_eV": "The film's conduction edge less the substrate's.", "work_of_separation_J_per_m2": "The energy to part the interface into two relaxed slabs, with the film still strained.", "shortest_distance_across_A": "The shortest distance between an atom of the substrate and one of the film.", "interface_dipole_eV": "How far joining raises the film's levels against the substrate's, from where a common vacuum level puts them."}, "search": ["the learned potential PET-MAD, with D3's dispersion, relaxed 32 placings of 2 pairs of endings, and has a work of separation of 0.96 J/m² for this one", "Ba₄Sb₂O ends, before relaxing and in one cell of its face, in Ba, Sb at 0.6 Å", "AlGaN₂ ends, before relaxing and in one cell of its face, in Ga₂N₂, Al₂N₂ at 1.6 Å", "AlGaN₂'s indices are on its ordered cell's axes, and its (100) is the (11-20) face of its parent wurtzite"], "other_endings": ["in the same DFT with AlGaN₂ ending in Al₂N₂, Ga₂N₂ at 1.6 Å, which ranks 0.13 J/m² behind: valence offset −2.88 eV, conduction offset +0.55 eV, dipole +0.39 eV and work of separation 0.78 J/m², with a bare ionisation energy of 6.71 eV for AlGaN₂ and N–Ba nearest across (its joined cell's furthest atom, of Al, moved 0.55 Å)"], "bonding": "shortest distance across 2.75 Å (N–Ba, the film's atom first); contacts within 1.17 times their covalent radii and 0.7 Å of both atoms' shortest: N–Ba 3.6 per nm² at 2.75 Å, Ga–Sb 3.6 per nm² at 2.80 Å, Ga–Ba 3.6 per nm² at 3.16 Å", "structure": {"cell_A": [[5.251, 0.0, 0.0], [0.0, 5.251, 0.0], [0.0, 0.0, 57.6]], "symbols": "Ba Sb Ba Ba O Sb Ba Ba Sb Ba Ba O Sb Ba Ba Sb Ba Ba O Sb Ba Al Al N N Ga Ga N N Al Al N N Ga Ga N N Al Al N N Ga Ga N N Al Al N N Ga Ga N N Al Al N N Ga Ga N N Al Al N N Ga Ga N N", "substrate_atoms": 21, "positions_from_the_learned_potential_A": [[5.25, 0.0, 6.73], [2.63, 2.63, 7.3], [2.62, 5.25, 9.71], [0.0, 2.63, 9.72], [0.01, 0.0, 9.37], [2.63, 2.63, 12.35], [0.0, 0.0, 12.95], [2.63, 2.63, 15.85], [5.25, 5.25, 16.45], [0.0, 2.63, 18.96], [2.63, 0.0, 18.96], [2.63, 2.63, 18.96], [0.0, 0.0, 21.47], [2.63, 2.63, 22.07], [5.25, 5.25, 24.97], [2.63, 2.63, 25.57], [2.64, 0.0, 28.01], [5.22, 2.63, 28.03], [0.03, 0.0, 27.67], [2.59, 2.62, 30.55], [0.49, 0.03, 31.49], [1.31, 0.3, 50.66], [5.14, 2.93, 50.66], [1.45, 2.07, 50.87], [5.0, 4.7, 50.87], [2.34, 2.81, 49.34], [4.11, 0.19, 49.34], [2.3, 4.8, 49.29], [4.15, 2.18, 49.29], [1.47, 0.19, 47.69], [4.98, 2.82, 47.69], [1.46, 2.11, 47.72], [4.99, 4.74, 47.72], [2.33, 2.82, 46.14], [4.11, 0.2, 46.14], [2.29, 4.81, 46.13], [4.15, 2.19, 46.13], [1.47, 0.19, 44.56], [4.97, 2.82, 44.56], [1.46, 2.11, 44.56], [4.99, 4.74, 44.56], [2.33, 2.82, 42.98], [4.11, 0.2, 42.98], [2.29, 4.81, 42.98], [4.15, 2.19, 42.98], [1.47, 0.19, 41.4], [4.97, 2.82, 41.4], [1.46, 2.11, 41.4], [4.99, 4.74, 41.4], [2.33, 2.82, 39.82], [4.11, 0.2, 39.82], [2.29, 4.81, 39.82], [4.15, 2.19, 39.82], [1.47, 0.2, 38.26], [4.98, 2.82, 38.25], [1.46, 2.11, 38.22], [4.99, 4.73, 38.26], [2.34, 2.82, 36.63], [4.08, 0.21, 36.74], [2.26, 4.82, 36.67], [4.17, 2.18, 36.67], [1.39, 0.2, 35.11], [5.0, 2.8, 35.08], [1.48, 2.11, 35.01], [4.94, 4.71, 35.11], [2.44, 2.88, 33.37], [3.79, 0.37, 33.91], [2.19, 4.79, 33.55], [4.18, 2.12, 33.57]], "relaxed_positions_A": [[5.25, 0.0, 6.73], [2.63, 2.63, 7.3], [2.62, 5.25, 9.71], [0.0, 2.63, 9.72], [0.01, 0.0, 9.37], [2.63, 2.63, 12.35], [0.0, 0.0, 12.95], [2.63, 2.63, 15.85], [5.25, 5.25, 16.45], [0.0, 2.63, 18.96], [2.63, 0.0, 18.96], [2.63, 2.63, 18.96], [0.0, 0.0, 21.47], [2.63, 2.63, 22.07], [5.25, 5.25, 24.97], [2.63, 2.63, 25.57], [2.65, -0.01, 27.99], [5.23, 2.62, 28.01], [0.03, -0.0, 27.7], [2.56, 2.59, 30.54], [0.48, 0.01, 31.43], [1.31, 0.32, 50.66], [5.15, 2.94, 50.66], [1.46, 2.08, 50.88], [5.0, 4.71, 50.87], [2.35, 2.83, 49.34], [4.11, 0.2, 49.34], [2.31, 4.81, 49.29], [4.16, 2.19, 49.29], [1.48, 0.21, 47.7], [4.99, 2.84, 47.7], [1.47, 2.13, 47.72], [4.99, 4.75, 47.72], [2.34, 2.84, 46.14], [4.12, 0.22, 46.14], [2.3, 4.82, 46.14], [4.16, 2.2, 46.14], [1.48, 0.21, 44.57], [4.98, 2.84, 44.57], [1.46, 2.12, 44.57], [5.0, 4.76, 44.57], [2.33, 2.84, 42.99], [4.12, 0.22, 42.99], [2.3, 4.82, 42.99], [4.16, 2.21, 42.99], [1.48, 0.21, 41.41], [4.98, 2.84, 41.41], [1.46, 2.12, 41.41], [5.0, 4.76, 41.41], [2.33, 2.84, 39.83], [4.12, 0.22, 39.83], [2.3, 4.82, 39.83], [4.16, 2.21, 39.83], [1.47, 0.21, 38.25], [4.98, 2.83, 38.25], [1.47, 2.12, 38.23], [4.99, 4.74, 38.26], [2.34, 2.83, 36.62], [4.09, 0.22, 36.73], [2.27, 4.83, 36.67], [4.17, 2.19, 36.68], [1.4, 0.21, 35.09], [5.01, 2.81, 35.07], [1.49, 2.12, 35.01], [4.94, 4.73, 35.11], [2.44, 2.89, 33.33], [3.8, 0.39, 33.9], [2.2, 4.8, 33.53], [4.19, 2.14, 33.57]], "largest_force_eV_per_A": 0.039}, "run_times": ["structure search with the learned potential PET-MAD and D3 (69 atoms): 217 s on 16 vCPUs (AMD EPYC).", "r²SCAN+rVV10 potentials and edges of a bulk crystal in our DFT code, 2 runs (7 to 8 atoms): 5 to 7 s each on 16 vCPUs (AMD EPYC).", "HSE06 band edges of a bulk crystal in our DFT code, 2 runs (7 to 8 atoms): 7 s each on 16 vCPUs (AMD EPYC).", "r²SCAN+rVV10 relaxation of a slab in our DFT code, 5 runs (21 to 69 atoms): 50 to 321 s each on 16 vCPUs (AMD EPYC, Intel Xeon).", "r²SCAN+rVV10 single point of a slab in our DFT code, 5 runs (21 to 69 atoms): 14 to 145 s each on 16 vCPUs (AMD EPYC, Intel Xeon)."]}